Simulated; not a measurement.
{"title": "Ordered monolayers of R–COOH (R = dodecyl) on bare hexagonal La₂O₃(0001)", "method": "Plane-wave PAW DFT in VASP 6.6.1, at 0 K with no vibrations. rev-vdW-DF2 relaxed the structures, and r²SCAN+rVV10, optB88-vdW and BEEF-vdW are single points on those. The three vdW-DFs use VASP's recommended PAW datasets at 500 eV, and r²SCAN+rVV10 harder ones at 600 eV. The single points have real-space projectors, a dipole correction and on a metal a finer mesh of k-points than the relaxations. Smearing is Gaussian, of 0.15 eV on a metal and otherwise 0.03, and energies are extrapolated to none. At each density, rigid molecules with extended chains were packed from random starts, the learned potential PET-MAD-S with D3 relaxed and varied the best of those, and DFT relaxed the lowest few. The free molecule is the lowest of up to four conformers, with its chain extended. A second search on the potential began from the lowest arrangements of the heads and their protons that it had found with ethyl tails.", "known_errors": "This kind of calculation missed our marks against measured monolayers, each of which was compared at its measured density, or else at the one with the lowest energy per molecule. For 33 layers the change of work function was off by 0.5 to 0.6 eV (69 to 87%, by the functional), mostly too negative, which is about as poor as guessing one value. Only 8 of those were measured from a clean face, and there rev-vdW-DF2 was off by 0.4 eV (56%). The tilts of 22 were off by 23° (109%), mostly too large. The thicknesses of 13 were off by 18%, and the densities of 18 by 19%, both mostly too small. The energies are unchecked. A second, harder search of 55 random layers found a packing over 0.1 eV lower for 3 of them, by up to 0.3 eV (16%). It moved their changes of work function, which depend strongly on the packing, by about 0.14 eV (12%) on average, and by up to 1.6 eV. Finer k-points moved 16 layers' energies by at most 0.02 eV (0.3% on average). The layer is a perfect crystal with at most three molecules in its cell, on a flat face. So small a cell can space the heads unevenly, which overstates a layer's crowding. A real layer has disordered chains, domains and pinholes, and may rebuild the face, as thiolates do on Cu, Ag and Au by binding adatoms. The search started from the stated form of the head, with acidic protons free to move, so another form may be lower. No barrier to forming the layer, or to its falling apart, was calculated. The energies leave out the entropy that a gas loses on binding, and any solvent, so they don't by themselves say which density forms. ", "face": {"name": "bare hexagonal La₂O₃(0001)", "made": "The slab was cut from the bulk crystal, with 2 layers of five planes, of which the lowest is held. Its back is bare and relaxed. It keeps the lattice constants of r²SCAN+rVV10, and was relaxed again in each layer's own cell."}, "molecule": {"formula": "C₁₃H₂₆O₂", "smiles": "OC(=O)CCCCCCCCCCCC", "R": "dodecyl"}, "equation": "R–COOH → RCOO* + H*", "notation": "* marks what is on the face, and a negative energy is downhill from the clean face and the gas. The H* is on one of the face's anions. A tilt is from the face's normal, and the thickness runs from the clean face's highest atom to each molecule's highest, both other than H, and is averaged over the cell's molecules. The change of work function is that of the vacuum level over the face, against that under the slab. It leaves out band bending.", "layers": [{"molecules_per_nm²": 4.99, "area_per_molecule_Å²": 20.0, "molecules_in_the_cell": 2, "k_points": "3×3", "energy_of_the_equation_per_molecule_eV": {"rev-vdW-DF2": -2.45, "r²SCAN+rVV10": -2.77, "optB88-vdW": -2.99}, "energy_per_area_in_rev-vdW-DF2_eV_per_nm²": -12.2, "thickness_Å": 13.8, "gauche_bonds_within_the_cell's_tails": 0, "each_molecule's_bonds_to_the_face_Å": ["O–La 2.54, O–La 2.76, O–La 2.86, O–La 3.22", "O–La 2.48, O–La 2.57, O–La 2.67, O–La 2.76"], "packings_relaxed_with_the_potential": 476, "DFT's_other_packings_above_it_eV_per_molecule": [0.01, 0.05], "notes_on_the_results": {"doubts": ["One of the face's O has moved by 1.1 Å under the layer, and the values include that change of the face."]}}, {"molecules_per_nm²": 3.74, "area_per_molecule_Å²": 26.7, "molecules_in_the_cell": 2, "k_points": "3×3", "energy_of_the_equation_per_molecule_eV": {"rev-vdW-DF2": -2.84, "r²SCAN+rVV10": -3.13, "optB88-vdW": -3.39}, "energy_per_area_in_rev-vdW-DF2_eV_per_nm²": -10.6, "thickness_Å": 11.5, "gauche_bonds_within_the_cell's_tails": 0, "each_molecule's_bonds_to_the_face_Å": ["O–La 2.64, O–La 2.70, O–La 2.85, O–La 3.15", "O–La 2.61, O–La 2.72, O–La 2.75"], "packings_relaxed_with_the_potential": 480, "DFT's_other_packings_above_it_eV_per_molecule": [0.0, 0.05], "notes_on_the_results": {"doubts": ["One of the face's O has moved by 1.1 Å under the layer, and the values include that change of the face."]}}, {"molecules_per_nm²": 2.99, "area_per_molecule_Å²": 33.4, "molecules_in_the_cell": 2, "k_points": "2×3", "energy_of_the_equation_per_molecule_eV": {"rev-vdW-DF2": -2.73, "r²SCAN+rVV10": -2.97, "optB88-vdW": -3.25}, "energy_per_area_in_rev-vdW-DF2_eV_per_nm²": -8.2, "thickness_Å": 10.0, "gauche_bonds_within_the_cell's_tails": 0, "each_molecule's_bonds_to_the_face_Å": ["O–La 2.68, O–La 2.76, O–La 2.84, O–La 2.95", "O–La 2.69, O–La 2.72, O–La 2.81, O–La 2.81"], "packings_relaxed_with_the_potential": 430, "DFT's_other_packings_above_it_eV_per_molecule": [0.05, 0.11], "notes_on_the_results": {"doubts": ["One of the face's O has moved by 1.1 Å under the layer, and the values include that change of the face."]}}], "between_the_densities": {"molecules_per_nm²_with_the_lowest_energy_per_molecule": {"rev-vdW-DF2": 3.74, "r²SCAN+rVV10": 3.74, "optB88-vdW": 3.74, "BEEF-vdW": 2.99}, "one_density_is_within_0.05_eV_of_the_lowest_in_every_method": true, "energy_of_each_added_molecule_eV": {"from 2.99 to 3.74 per nm²": {"rev-vdW-DF2": -3.3, "r²SCAN+rVV10": -3.8, "optB88-vdW": -3.9, "BEEF-vdW": -2.1}}, "note": "An added molecule's energy is a small difference between two layers, which magnifies their errors several times."}, "structure_of_one_layer": {"molecules_per_nm²": 4.99, "cell_Å": [[-5.893, -3.402, 0.0], [0.0, -6.805, 0.0], [0.0, 0.0, 48.0]], "atoms_Å": ["O -1.97 -5.67 1.00 held", "La -3.93 -4.54 1.60 held", "O -3.93 -6.80 3.11 held", "La -1.97 -5.67 4.59 held", "O -3.93 -4.54 5.24 held", "O -1.93 -5.72 7.07", "La -3.92 -4.57 7.69", "O -4.21 -6.58 9.32", "La -2.27 -5.55 10.92", "O -4.34 -4.31 11.65", "O -0.00 -2.27 1.00 held", "La -1.97 -1.14 1.60 held", "O -1.97 -3.40 3.11 held", "La -0.00 -2.27 4.59 held", "O -1.97 -1.14 5.24 held", "O -0.07 -2.28 7.04", "La -1.98 -1.15 7.72", "O -2.29 -3.60 9.36", "La -0.13 -2.55 10.95", "O -1.72 -0.93 10.27", "O -3.93 -2.27 1.00 held", "La -0.00 -4.54 1.60 held", "O -0.00 -6.80 3.11 held", "La -3.93 -2.27 4.59 held", "O -0.00 -4.54 5.24 held", "O -3.92 -2.21 7.04", "La 0.00 -4.53 7.72", "O 0.37 0.08 9.02", "La -3.86 -2.12 10.73", "O -0.15 -4.82 10.98", "O -0.36 -1.95 13.41", "C -1.44 -2.53 13.73", "O -2.27 -2.95 12.82", "C -1.74 -2.69 15.22", "C -2.50 -3.93 15.69", "C -2.62 -4.00 17.23", "C -3.32 -5.26 17.74", "C -3.44 -5.38 19.26", "C -4.16 -6.66 19.70", "C -4.27 -6.83 21.22", "C -5.01 -8.11 21.66", "C -5.11 -8.28 23.18", "C -5.84 -9.55 23.62", "C -5.94 -9.71 25.14", "C -6.67 -10.98 25.58", "H -0.76 -2.62 15.73", "H -2.27 -1.78 15.52", "H -3.50 -3.96 15.23", "H -1.99 -4.83 15.31", "H -3.15 -3.11 17.60", "H -1.61 -3.94 17.68", "H -2.78 -6.15 17.37", "H -4.33 -5.33 17.29", "H -2.44 -5.35 19.72", "H -3.97 -4.50 19.67", "H -3.64 -7.54 19.28", "H -5.17 -6.69 19.26", "H -4.78 -5.95 21.65", "H -3.26 -6.82 21.67", "H -6.02 -8.11 21.22", "H -4.50 -8.99 21.22", "H -5.61 -7.39 23.61", "H -4.09 -8.28 23.61", "H -6.86 -9.55 23.19", "H -5.35 -10.43 23.18", "H -4.92 -9.72 25.57", "H -6.44 -8.83 25.57", "H -6.70 -11.06 26.68", "H -6.18 -11.89 25.20", "H -7.71 -10.99 25.22", "O -3.93 -7.07 12.37", "C -3.32 -6.72 13.46", "O -2.19 -6.16 13.42", "C -4.02 -6.94 14.76", "C -4.88 -8.20 14.85", "C -5.18 -8.47 16.33", "C -5.91 -9.77 16.65", "C -6.06 -9.94 18.16", "C -6.77 -11.21 18.60", "C -6.87 -11.33 20.12", "C -7.59 -12.60 20.59", "C -7.68 -12.73 22.11", "C -8.41 -13.99 22.57", "C -8.49 -14.13 24.09", "C -9.22 -15.39 24.53", "H -3.27 -6.91 15.56", "H -4.66 -6.05 14.90", "H -5.81 -8.10 14.27", "H -4.34 -9.06 14.41", "H -5.74 -7.62 16.75", "H -4.22 -8.47 16.88", "H -5.36 -10.63 16.23", "H -6.89 -9.79 16.15", "H -5.06 -9.90 18.63", "H -6.60 -9.06 18.57", "H -6.24 -12.09 18.19", "H -7.78 -11.25 18.16", "H -7.39 -10.45 20.53", "H -5.86 -11.31 20.56", "H -8.61 -12.62 20.16", "H -7.09 -13.48 20.17", "H -8.18 -11.84 22.53", "H -6.66 -12.71 22.54", "H -9.43 -14.00 22.15", "H -7.91 -14.88 22.14", "H -7.47 -14.13 24.51", "H -8.98 -13.24 24.52", "H -9.27 -15.49 25.63", "H -8.73 -16.30 24.14", "H -10.25 -15.41 24.14", "H -0.35 -0.18 9.66", "H -4.44 -4.24 12.62"]}, "run_times": ["rev-vdW-DF2 relaxation of a molecule in VASP, with the learned potential PET-MAD-S choosing the steps, 2 runs (41 atoms): 335 to 336 s each on 32 vCPUs (AMD EPYC).", "single points of a molecule in VASP, in rev-vdW-DF2, optB88-vdW, BEEF-vdW (41 atoms): 373 s on 32 vCPUs (AMD EPYC).", "single points of a molecule in VASP, in r²SCAN+rVV10 (41 atoms): 443 s on 32 vCPUs (AMD EPYC).", "search over packings with the learned potential PET-MAD-S and D3, 21 runs (52 to 132 atoms): 438 to 2,245 s each on 32 vCPUs (AMD EPYC, Intel Xeon).", "rev-vdW-DF2 relaxation in VASP, with the learned potential PET-MAD-S choosing the steps, 9 runs (112 to 132 atoms): 938 to 2,985 s each on 32 vCPUs (AMD EPYC, Intel Xeon).", "rev-vdW-DF2 relaxation in VASP, with the learned potential PET-MAD-S choosing the steps, 7 runs (30 to 50 atoms): 948 to 4,424 s each on 16 vCPUs (AMD EPYC, Intel Xeon).", "single points in VASP, in rev-vdW-DF2, optB88-vdW, BEEF-vdW, 3 runs (112 to 132 atoms): 1,010 to 2,009 s each on 32 vCPUs (Intel Xeon).", "single points in VASP, in r²SCAN+rVV10, 6 runs (30 to 132 atoms): 832 to 4,288 s each on 32 vCPUs (AMD EPYC).", "single points in VASP, in rev-vdW-DF2, with spin, 3 runs (112 to 132 atoms): 655 to 1,509 s each on 32 vCPUs (AMD EPYC, Intel Xeon).", "single points in VASP, in rev-vdW-DF2, optB88-vdW, BEEF-vdW, 3 runs (30 to 50 atoms): 2,326 to 3,701 s each on 16 vCPUs (AMD EPYC)."]}